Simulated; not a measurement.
{"title": "Cl dissolved in VSi₂, between its sites and at its vacancies", "series": ["Cl in silicides, at vacancies", "Cl in silicides, between the sites", "Light impurities in VSi₂, at Si vacancies", "Light impurities in VSi₂, at V vacancies", "Light impurities in VSi₂, between the sites"], "method": "Plane-wave PAW DFT in VASP 6.6.1, in a neutral periodic cell of the ideal crystal, of fixed size, with no spin–orbit coupling. The supercells have no spin, though PBEsol tested the guest's main structures for a moment. The learned potentials PET-MAD-S 1.6 and PET-OMat-S 1.0 proposed structures and shaped the optimiser's steps, and give none of the values. r²SCAN relaxed them with quicker settings: a coarse 2×2×2 k-mesh, a smearing of 0.2 eV, a cutoff of 400 eV, and softer PAW datasets, some with fewer semicore shells. Those also gave the guest's force constants, by central differences with the host held still. Its final energies are single points at 500 eV, with the recommended or harder datasets, on a 5×4×4 mesh in the coarse mesh's density (Harris's energy), extrapolated from a smearing of 0.1 eV to none. For those each structure was given any symmetry that it had within 0.1 Å, and stretched to those datasets' lattice, which was relaxed at 800 eV. r²SCAN+rVV10, PBEsol and RPBE gave single points at those structures on the coarse mesh, stretched to each one's own lattice (for r²SCAN+rVV10 only to first order, by the pressure), and take r²SCAN's correction for the mesh and its force constants. Each relaxed its own gases and elements.", "search": "Each potential relaxed the guest from starts all over the crystal and within 2.8 Å of each vacancy, and shook the lowest forms. Forms with a neighbour of another element in the vacancy, and the guest at that neighbour's site, were also sought. r²SCAN screened the unlike low ones by single points, and relaxed the likeliest. A lower form can be missed, and the guest meets no other defect or guest. Twenty random cases were searched again, harder and from another seed but with the same potentials. They gave no lower interstitial, and one trap that was 0.04 eV lower. ", "definitions": "A solution energy is that of putting one guest atom in the crystal, in the lowest form found, and is positive where that costs energy. It's static unless it has the zero-point energies, of the guest and the gas alone. At a vacancy the guest may take the empty site or lie beside it, and the removed atom joins its own pure element (diamond-cubic Si; body-centred cubic V), so those energies are lower in a crystal that is poor in that element, and the sites are not for one equilibrium. A binding energy is that gained when an interstitial guest meets a vacancy that is already there. A solubility is the guests per host atom in equilibrium with 1 bar of each named gas, for an ideal gas and guests that don't meet. Above about −2 it only says how far the guest's activity must fall for the solution to be dilute, and any compound that the guest forms with the host would cap it. Values at a temperature count the guest's own harmonic vibrations and its equivalent places, but not the host's vibrations, expansion, melting or changes of phase, which can be worth a decade or two. A relaxation volume is the defect's swelling of the crystal at a fixed shape: the rise in the cell's pressure times its volume, over the bulk modulus for an even scaling of the perfect crystal. A free crystal's can differ much where the crystal is anisotropic or its atoms shift under pressure, and a small one even in sign. The strain energy is roughly what the even swelling would release, and hasn't been taken off.", "known_errors": "We found no sound measurement for this sort of guest and host, so these values are unchecked. In tests, a still finer mesh moved solution and binding energies by up to 0.07 eV (6%) in eight cases, harder datasets at 600 eV by up to 0.04 eV (1%) in six, and a self-consistent density moved five solution energies by up to 0.03 eV (1%). Seventeen metals' vacancies were within 3% of a second program's. The fine mesh's own correction can be 0.6 eV (20 to 60%), so the other methods, which borrow it, aren't wholly independent. The cell's size wasn't tested. Relaxation volumes come from the coarse mesh, and were up to 12% off for five interstitials, and probably about 20% for copper's vacancy, though one doubtful test gave 50%.", "host": {"name": "VSi₂", "structure": "CrSi₂ type", "space_group": "P6_222 (180)", "r²SCAN lattice constants, Å": [4.532, 4.532, 6.327], "r²SCAN bulk modulus, under a uniform stretch with no relaxation, GPa": 189, "supercell": "162 sites, about 13 Å or more from their images", "formation energy, eV per atom": {"r²SCAN": -0.46, "r²SCAN+rVV10": -0.49, "PBEsol": -0.59, "RPBE": -0.45}, "r²SCAN mean Bader charges, e": {"V": 0.86, "Si": -0.43}}, "forms": {"as an interstitial": {"solution energy, eV": {"from Cl₂ gas": {"static": {"r²SCAN": 7.34, "r²SCAN+rVV10": 7.2, "PBEsol": 6.66, "RPBE": 7.1}, "with zero-point energies": {"r²SCAN": 7.4, "r²SCAN+rVV10": 7.25, "PBEsol": 6.71, "RPBE": 7.16}}, "from HCl, leaving H₂": {"static": {"r²SCAN": 8.32, "r²SCAN+rVV10": 8.17, "PBEsol": 7.6, "RPBE": 8.01}, "with zero-point energies": {"r²SCAN": 8.34, "r²SCAN+rVV10": 8.19, "PBEsol": 7.62, "RPBE": 8.04}}}, "agreement": "r²SCAN, r²SCAN+rVV10, PBEsol and RPBE put the static solution energy from Cl₂ gas from 6.66 to 7.34 eV, a spread of 9% of r²SCAN's value.", "log₁₀ of the solubility in this form": {"under Cl₂": {"100 °C": {"r²SCAN": -104.6, "r²SCAN+rVV10": -102.8, "PBEsol": -95.6, "RPBE": -101.6}, "400 °C": {"r²SCAN": -60.0, "r²SCAN+rVV10": -59.0, "PBEsol": -55.2, "RPBE": -58.5}, "800 °C": {"r²SCAN": -39.2, "r²SCAN+rVV10": -38.6, "PBEsol": -36.4, "RPBE": -38.4}}, "under HCl and H₂": {"100 °C": {"r²SCAN": -117.9, "r²SCAN+rVV10": -116.0, "PBEsol": -108.4, "RPBE": -114.1}, "400 °C": {"r²SCAN": -67.6, "r²SCAN+rVV10": -66.5, "PBEsol": -62.5, "RPBE": -65.6}, "800 °C": {"r²SCAN": -44.1, "r²SCAN+rVV10": -43.4, "PBEsol": -41.1, "RPBE": -42.9}}}, "r²SCAN's lowest form": {"form": "The guest lies 1.69 Å from the nearest site, which is one of Si.", "guest's nearest atoms' distances, Å": {"V": [2.12, 2.12], "Si": [2.17, 2.17, 2.65, 2.65, 2.65, 2.65]}, "guest's Bader charge, e": -1.26, "guest's Bader volume, Å³": 14.2, "quanta of the guest's vibrations, meV": [32, 44, 63], "relaxation volume, Å³": 26.0, "strain energy of the fixed cell, eV": 0.2, "atoms around the guest (x y z from it, Å)": "V -1.42 -0.89 1.30; V 1.42 -0.89 -1.30; Si -1.46 0.92 -1.32; Si 1.46 0.92 1.32; Si 1.15 -2.12 1.08; Si -1.15 -2.12 -1.08; Si -1.24 2.03 1.15; Si 1.24 2.03 -1.15; V -0.03 1.30 3.21; V 0.03 1.30 -3.21; Si 0.02 -1.37 3.19; Si -0.02 -1.37 -3.19"}, "other low forms": [{"static energy over that form, eV": {"r²SCAN": 0.06, "r²SCAN+rVV10": 0.07, "PBEsol": 0.15, "RPBE": 0.1}, "in r²SCAN": {"form": "The guest lies 0.87 Å from the nearest site, which is one of Si. Site with no atom of its own within 0.7 Å: Si (0.9 Å from the guest). An atom of Si (2.1 Å from the guest) lies off the sites, or shares one.", "guest's nearest atoms' distances, Å": {"Si": [2.09, 2.49, 2.58, 2.59, 2.63], "V": [2.11, 2.17]}, "guest's Bader charge, e": -1.12, "guest's Bader volume, Å³": 14.2, "quanta of the guest's vibrations, meV": [28, 48, 56], "relaxation volume, Å³": 25.9, "strain energy of the fixed cell, eV": 0.2, "atoms around the guest (x y z from it, Å)": "Si -1.24 -0.89 1.43; V -0.56 1.15 -1.68; V 1.85 0.98 0.59; Si -0.49 -1.83 -1.62; Si -0.48 2.46 0.61; Si 2.00 -0.42 -1.59; Si 1.88 -1.71 0.68; V -2.82 0.96 0.64; V 0.70 -1.08 2.84; V -0.47 -3.04 0.63; Si -2.73 -0.31 -1.54; Si 0.66 1.63 2.72; Si 1.77 2.33 -1.54; Si -1.76 0.59 2.94; Si -3.02 -1.69 0.42"}}, {"static energy over that form, eV": {"r²SCAN": 0.07, "r²SCAN+rVV10": 0.08, "PBEsol": 0.28, "RPBE": 0.25}, "in r²SCAN": {"form": "The guest lies 1.22 Å from the nearest site, which is one of Si. Site with no atom of its own within 0.7 Å: Si (1.2 Å from the guest). An atom of Si (2.1 Å from the guest) lies off the sites, or shares one.", "guest's nearest atoms' distances, Å": {"V": [2.09, 2.27, 2.46], "Si": [2.09, 2.15]}, "guest's Bader charge, e": -1.19, "guest's Bader volume, Å³": 14.4, "quanta of the guest's vibrations, meV": [29, 44, 61], "relaxation volume, Å³": 26.7, "strain energy of the fixed cell, eV": 0.21, "atoms around the guest (x y z from it, Å)": "V 0.16 0.24 2.07; Si 0.68 -1.63 -1.12; Si -0.15 1.96 -0.88; V -2.18 0.29 -0.55; V 2.40 0.18 -0.53; Si 0.18 -2.41 1.65; Si -2.21 -1.12 1.66; Si -1.07 0.84 -2.74; Si -2.11 1.57 1.67; Si 2.37 -1.11 1.69; Si 1.37 -0.28 -2.79; Si -2.12 -2.35 -0.50; Si 0.09 2.81 1.62; Si 2.44 1.55 1.64; V -1.04 -1.79 -2.70"}}]}, "at the Si vacancy": {"lone vacancy's formation energy, eV": {"r²SCAN": 2.22, "r²SCAN+rVV10": 2.34, "PBEsol": 2.53, "RPBE": 2.09}, "solution energy, with the making of the vacancy, eV": {"from Cl₂ gas": {"static": {"r²SCAN": 2.82, "r²SCAN+rVV10": 2.67, "PBEsol": 2.64, "RPBE": 3.12}, "with zero-point energies": {"r²SCAN": 2.85, "r²SCAN+rVV10": 2.7, "PBEsol": 2.67, "RPBE": 3.15}}, "from HCl, leaving H₂": {"static": {"r²SCAN": 3.79, "r²SCAN+rVV10": 3.63, "PBEsol": 3.58, "RPBE": 4.03}, "with zero-point energies": {"r²SCAN": 3.79, "r²SCAN+rVV10": 3.63, "PBEsol": 3.58, "RPBE": 4.03}}}, "binding energy, eV": {"static": {"r²SCAN": 6.75, "r²SCAN+rVV10": 6.87, "PBEsol": 6.55, "RPBE": 6.07}, "with zero-point energies": {"r²SCAN": 6.77, "r²SCAN+rVV10": 6.9, "PBEsol": 6.57, "RPBE": 6.09}}, "agreement": "r²SCAN, r²SCAN+rVV10, PBEsol and RPBE put the static binding energy from 6.07 to 6.87 eV, a spread of 12% of r²SCAN's value.", "log₁₀ of the vacancies per host atom that would trap half of the guests": {"100 °C": {"r²SCAN": -91.6, "r²SCAN+rVV10": -93.3, "PBEsol": -89.2, "RPBE": -82.6}, "400 °C": {"r²SCAN": -50.7, "r²SCAN+rVV10": -51.7, "PBEsol": -49.6, "RPBE": -45.9}, "800 °C": {"r²SCAN": -31.8, "r²SCAN+rVV10": -32.4, "PBEsol": -31.2, "RPBE": -28.8}}, "in r²SCAN": {"form": "The guest is on a site of Si, 0.09 Å from its centre.", "guest's nearest atoms' distances, Å": {"V": [2.44, 2.44, 2.52, 2.52, 2.78], "Si": [2.63, 2.63, 2.63, 2.8, 2.8, 3.02, 3.02]}, "guest's Bader charge, e": -0.82, "guest's Bader volume, Å³": 14.9, "quanta of the guest's vibrations, meV": [29, 33, 34], "relaxation volume, Å³": 3.5, "strain energy of the fixed cell, eV": 0.0, "atoms around the guest (x y z from it, Å)": "V 1.22 -0.58 2.04; V 0.11 1.34 -2.04; V -2.13 1.35 0.00; V 0.10 -2.52 0.00; Si -1.11 0.74 2.26; Si 0.09 -1.33 -2.26; Si -2.28 -1.32 0.00; V 2.40 1.39 0.00; Si 0.17 2.79 0.01; Si 2.50 -1.25 -0.01; Si -2.15 0.03 -2.12; Si -1.05 -1.88 2.12; Si 2.42 0.04 -2.12; Si 1.25 2.07 2.12"}}, "at the V vacancy": {"lone vacancy's formation energy, eV": {"r²SCAN": 3.3, "r²SCAN+rVV10": 3.36, "PBEsol": 3.22, "RPBE": 3.01}, "solution energy, with the making of the vacancy, eV": {"from Cl₂ gas": {"static": {"r²SCAN": 6.2, "r²SCAN+rVV10": 6.05, "PBEsol": 5.54, "RPBE": 6.03}, "with zero-point energies": {"r²SCAN": 6.24, "r²SCAN+rVV10": 6.09, "PBEsol": 5.58, "RPBE": 6.07}}, "from HCl, leaving H₂": {"static": {"r²SCAN": 7.18, "r²SCAN+rVV10": 7.02, "PBEsol": 6.48, "RPBE": 6.94}, "with zero-point energies": {"r²SCAN": 7.18, "r²SCAN+rVV10": 7.02, "PBEsol": 6.48, "RPBE": 6.95}}}, "binding energy, eV": {"static": {"r²SCAN": 4.44, "r²SCAN+rVV10": 4.51, "PBEsol": 4.34, "RPBE": 4.08}, "with zero-point energies": {"r²SCAN": 4.45, "r²SCAN+rVV10": 4.53, "PBEsol": 4.36, "RPBE": 4.1}}, "agreement": "r²SCAN, r²SCAN+rVV10, PBEsol and RPBE put the static binding energy from 4.08 to 4.51 eV, a spread of 10% of r²SCAN's value.", "log₁₀ of the vacancies per host atom that would trap half of the guests": {"100 °C": {"r²SCAN": -60.8, "r²SCAN+rVV10": -61.9, "PBEsol": -59.8, "RPBE": -56.3}, "400 °C": {"r²SCAN": -33.9, "r²SCAN+rVV10": -34.6, "PBEsol": -33.6, "RPBE": -31.5}, "800 °C": {"r²SCAN": -21.4, "r²SCAN+rVV10": -21.8, "PBEsol": -21.3, "RPBE": -20.0}}, "in r²SCAN": {"form": "The guest lies 0.89 Å from the nearest site, which is one of V. Site with no atom of its own within 0.7 Å: V (0.9 Å from the guest).", "guest's nearest atoms' distances, Å": {"Si": [2.17, 2.37, 2.46, 2.5, 2.64, 2.8], "V": [2.41]}, "guest's Bader charge, e": -1.01, "guest's Bader volume, Å³": 15.4, "quanta of the guest's vibrations, meV": [29, 34, 42], "relaxation volume, Å³": 11.3, "strain energy of the fixed cell, eV": 0.04, "atoms around the guest (x y z from it, Å)": "Si 1.83 -1.15 -0.16; Si 0.31 1.13 2.06; V 0.30 -1.53 1.84; Si 1.61 1.84 -0.26; Si 0.31 -0.30 -2.46; Si -0.85 -2.49 -0.26; Si -1.97 -0.24 1.98; Si -1.85 0.99 -2.28; Si -0.78 3.02 -0.21; Si -3.03 -0.93 -0.22; Si 2.58 -0.23 1.93; V 0.35 2.34 -2.35; Si -3.01 1.62 -0.18; V -1.92 -1.63 -2.35"}}}, "run_times": ["a perfect crystal, relaxed in r²SCAN in VASP, 4 runs (1 to 9 atoms): 64 to 695 s each on 32 vCPUs (AMD EPYC, Intel Xeon).", "a perfect crystal, relaxed in PBEsol in VASP, 3 runs (1 to 9 atoms): 35 to 189 s each on 32 vCPUs (AMD EPYC, Intel Xeon).", "a perfect crystal, relaxed in RPBE in VASP, 3 runs (1 to 9 atoms): 33 to 356 s each on 32 vCPUs (AMD EPYC, Intel Xeon).", "a perfect crystal, relaxed in r²SCAN+rVV10 in VASP, 3 runs (1 to 9 atoms): 77 to 387 s each on 32 vCPUs (AMD EPYC).", "a reference gas, relaxed in r²SCAN in VASP, with its vibrations, 3 runs (2 atoms): 197 to 272 s each on 16 vCPUs (AMD EPYC).", "a reference gas, relaxed in PBEsol in VASP, with its vibrations, 3 runs (2 atoms): 118 to 195 s each on 16 vCPUs (AMD EPYC).", "a reference gas, relaxed in RPBE in VASP, with its vibrations, 3 runs (2 atoms): 90 to 118 s each on 16 vCPUs (AMD EPYC).", "a reference gas, relaxed in r²SCAN+rVV10 in VASP, with its vibrations, 3 runs (2 atoms): 550 to 918 s each on 16 vCPUs (AMD EPYC).", "single points in r²SCAN and r²SCAN+rVV10 in VASP, with Bader charges by critic2, and r²SCAN's levels on the fine mesh, 12 runs (161 to 163 atoms): 5,026 to 14,565 s each on 32 vCPUs (AMD EPYC, Intel Xeon).", "a PBEsol single point in VASP, on the coarse mesh, 12 runs (161 to 163 atoms): 1,042 to 5,354 s each on 16 vCPUs (AMD EPYC, Intel Xeon).", "a RPBE single point in VASP, on the coarse mesh, 12 runs (161 to 163 atoms): 1,265 to 5,906 s each on 16 vCPUs (AMD EPYC, Intel Xeon).", "a search for forms and paths with the learned potential PET-MAD-S 1.6, which only proposes structures (163 atoms): 2,910 s on 8 vCPUs (Intel Xeon).", "a search for forms and paths with the learned potential PET-OMat-S 1.0, which only proposes structures (163 atoms): 975 s on 8 vCPUs (AMD EPYC).", "the choice of the next runs, with any further paths from the learned potential PET-MAD-S 1.6, 15 runs: 2 to 67 s each on 4 vCPUs (AMD EPYC, Intel Xeon).", "a r²SCAN single point in VASP, to screen a proposed structure, 55 runs (161 to 163 atoms): 926 to 8,307 s each on 16 vCPUs (AMD EPYC, Intel Xeon).", "a r²SCAN relaxation in VASP, with the guest's force constants, 8 runs (162 to 163 atoms): 3,768 to 12,440 s each on 32 vCPUs (AMD EPYC, Intel Xeon).", "a r²SCAN search for a saddle in VASP, with the guest's force constants and a descent to its ends, 8 runs (163 atoms): 2,664 to 22,467 s each on 32 vCPUs (AMD EPYC, Intel Xeon).", "a r²SCAN search for a saddle in VASP, from an elastic band, with the guest's force constants and a descent to its ends, 2 runs (163 atoms): 10,342 to 23,769 s each on 32 vCPUs (AMD EPYC).", "a search for a saddle in VASP, with no result as it passed its time limit: 69,004 s on 32 vCPUs (AMD EPYC).", "PBEsol single points in VASP, with and without spin, 4 runs (162 to 163 atoms): 3,184 to 4,694 s each on 16 vCPUs (AMD EPYC).", "a search for single sites' forms with the learned potential PET-MAD-S 1.6, which only proposes structures, 2 runs (161 atoms): 650 to 816 s each on 4 vCPUs (AMD EPYC).", "a search for single sites' forms with the learned potential PET-OMat-S 1.0, which only proposes structures, 2 runs (161 atoms): 433 to 639 s each on 4 vCPUs (AMD EPYC).", "a r²SCAN relaxation in VASP, 2 runs (161 atoms): 1,402 to 1,714 s each on 32 vCPUs (AMD EPYC, Intel Xeon).", "a search for the guest's forms at a vacancy with the learned potential PET-MAD-S 1.6, which only proposes structures, 4 runs (162 atoms): 240 to 523 s each on 8 vCPUs (AMD EPYC, Intel Xeon).", "a search for the guest's forms at a vacancy with the learned potential PET-OMat-S 1.0, which only proposes structures, 2 runs (162 atoms): 183 to 195 s each on 8 vCPUs (AMD EPYC)."]}